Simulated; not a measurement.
{"reaction": "Rh(acac)3 + HCl → Rh(acac)2Cl + Hacac", "what": "Protolysis in the gas: the Cl of HCl takes the place of acac on Rh, and that leaves with its H.", "abbreviations": {"Hacac": "acetylacetone (enol), C5H8O2", "acac": "acetylacetonate, C5H7O2"}, "about": "One reaction of two uncharged molecules in the gas. The first is a precursor for atomic layer or chemical vapour deposition, a fragment of one or the product of its earlier exchanges, and the other a co-reactant, etchant, by-product or radical that it may meet. Such reactions run where doses overlap, and are only analogues of those on a surface. The reaction was listed by rule, so the same pair may react faster in another way, and its molecules may never have been made. Each is taken as a monomer, though some, such as BH3 and many of Al's, dimerise. Formulas show which atoms are joined, and no multiple bonds.", "method": {"program": "PySCF 2.15.1, in Gaussian basis sets with density fitting. Elements beyond Kr have scalar-relativistic core potentials, and lighter ones no relativity.", "search": "The learned potential OrbMol-v2 searched each molecule's shapes, conformers and spins. It sought the path from random guesses with the bonds half made, and by drawing the free molecules together, and followed each saddle down on both sides. Isomers of one complex are taken to interconvert freely.", "structures": "The lowest few forms of each molecule and the lowest path's saddles were relaxed in ωB97X-D3(BJ), in def2-TZVP with def2-SVP on C and H. So were that path's intermediates, and the reactants' complex and the deepest one where the potential binds them by over 34 kJ/mol, in one whole spin. That functional also gave the harmonic vibrations (by finite differences), the dipoles, the Mayer bond orders and the Hirshfeld charges, whose free atoms are spherical, spin-restricted Hartree–Fock ones.", "energies": "Single points on those structures in def2-TZVPD, with no counterpoise correction. ωB97M-V is the main method, and each molecule has the spin that is lowest in it. Open shells are unrestricted, and so is a singlet saddle, pair's complex or molecule with a partly filled d shell, where ωB97X-D3(BJ) finds that lower. Those states were tested for stability only in that functional, from which the others start. The d⁰ molecules of Cr, Ru and Os were tested too, unless a doubt says otherwise, but are taken as open shells only where all four functionals prefer that by 8 kJ/mol or more, since exact exchange favours it. Other singlet molecules are restricted and untested. r²SCAN has no exact exchange, and usually puts barriers too low. Spin–orbit coupling is left out, but for the levels of free O, OH and halogen atoms, which are from separate first-order PBE0 runs in our DFT code.", "thermal_terms": "Ideal gases at 1 bar, of rigid rotors with unscaled harmonic vibrations, each in one conformer. The entropy of modes under about 100 cm⁻¹ is damped by Grimme's formula. All the methods share these terms.", "rates": "Transition-state theory from the free reactants over each saddle, with Eckart's tunnelling. That is in series with their meeting, as hard spheres 5 Å across, and with the products' parting, by detailed balance with such a meeting (or for a single product, with its falling apart at kT/h). They're forward rates, in the limit of high pressure, with any complex in a steady state. An error of 10 kJ/mol changes one eightfold at 300 °C. The shared entropies' error can be tenfold too, and isn't in the spread."}, "known_errors": ["Against measurements on small molecules, ωB97M-V missed three of our five marks. Its reaction enthalpies are off by 7 kJ/mol on average (8%) in 27 cases with no transition metal, which passed, and by 20 (24%) in 14 with one, which missed. Its 16 rates of abstraction are off threefold on average, which passed. Its 12 other rates are off twentyfold, and their changes between like cases by 106%, which missed. The worst are its only two of transition metals: Ti(NMe2)4 with NH3 is ten million times too slow, for no known reason, and Fe(CO)4 with H2, which changes spin, 20,000 times too fast. Its 20 activation energies are off by 7 kJ/mol (42%), which missed. In that order CCSD(T), which lacks that Ti case, is off by 6%, 16%, elevenfold, eightfold and 21%. Four more cases have no calculated rate. Nearly all the rates are of silanes and germanes, and none is of Mo, W, Ru, Rh or Ir, nor of an exchange between centres, a silylation, an addition to an oxo or a transfer of O.", "In 47 random cases with a rate, most of them small, a separate search from other random starts gave one over ten times higher in 1 (2%), by 300,000 times, and over ten times lower in 2.", "DFT refines only the potential's lowest saddle for a stage, unless that fails. "], "molecules": {"Rh(acac)3": {"spin": "singlet", "reacting_bonds": ["Rh–O 2.00 Å, order 0.56; summed over that group's 2 donor atoms, 1.11"], "charges_e": ["Rh +0.56"], "dipole_D": 0.01, "symmetry_number": 6}, "HCl": {"spin": "singlet", "reacting_bonds": ["H–Cl 1.28 Å, order 0.99"], "dipole_D": 1.26, "symmetry_number": 1}, "Rh(acac)2Cl": {"spin": "singlet", "reacting_bonds": ["Rh–Cl 2.22 Å, order 1.05"], "charges_e": ["Rh +0.55"], "dipole_D": 1.88, "symmetry_number": 2}, "Hacac": {"spin": "singlet", "reacting_bonds": ["H–O 1.01 Å, order 0.86"], "dipole_D": 3.23, "symmetry_number": 1}}, "reaction_enthalpy_at_298_K_kJ_mol": {"ωB97M-V": 79.8, "PW6B95-D3(BJ)": 70.4, "PBE0-D3(BJ)": 70.3, "r²SCAN-D4": 88.2, "range": "17.9 kJ/mol, 23% of their mean size", "signs": "agree"}, "of_which_zero_point_kJ_mol": 9.1, "reaction_entropy_at_298_K_J_mol_K": 58.9, "ωB97M-V_reaction_free_energy_at_1_bar_kJ_mol": {"100 °C": 57.1, "200 °C": 50.4, "300 °C": 43.7, "400 °C": 37.0}, "paths": [{"whole_spin": "singlet", "tries": 208, "path": "The lowest found. A lower one may exist.", "stages": [{"saddle_between": "the reactants' complex and the products' complex, by descents on the potential, whose saddle is like this one", "imaginary_mode_cm-1": "153i", "enthalpy_over_the_free_reactants_at_298_K_kJ_mol": {"ωB97M-V": 92.1, "PW6B95-D3(BJ)": 91.1, "PBE0-D3(BJ)": 91.3, "r²SCAN-D4": 87.0, "range": "5.1 kJ/mol, 6% of their mean size", "signs": "agree"}, "of_which_zero_point_kJ_mol": 8.9, "entropy_at_298_K_J_mol_K": -138.4, "parting": ["Rh–O 2.08 Å, order 0.41; summed over that group's 2 donor atoms, 0.56", "H–Cl 1.76 Å, order 0.33"], "forming": ["Rh–Cl 3.08 Å, order 0.30", "H–O 1.04 Å, order 0.69"], "charge_on_the_first_reactants_atoms_e": 0.33, "structure_Å": "Rh 0.00 0.00 0.00; C 2.62 3.16 0.97; H 2.87 4.09 0.45; H 2.16 3.37 1.95; H 3.54 2.59 1.15; C 1.70 2.28 0.16; O 1.14 1.36 0.83; C 1.57 2.51 -1.22; H 2.12 3.36 -1.63; C 0.86 1.72 -2.13; C 0.91 2.04 -3.60; H 1.49 1.26 -4.11; H -0.11 2.03 -4.02; H 1.37 3.02 -3.80; O 0.16 0.69 -1.85; C -3.12 2.44 1.36; H -3.63 2.53 2.32; H -2.65 3.40 1.10; H -3.85 2.20 0.57; C -2.06 1.36 1.38; O -1.45 1.25 0.25; C -1.84 0.62 2.54; H -2.46 0.87 3.40; C -0.90 -0.43 2.69; C -0.79 -1.14 4.01; H -1.54 -0.79 4.74; H -0.92 -2.22 3.85; H 0.22 -0.98 4.42; O -0.12 -0.84 1.80; C -3.10 -2.23 -2.10; H -3.20 -2.15 -3.20; H -3.79 -1.53 -1.61; H -3.37 -3.26 -1.82; C -1.68 -1.95 -1.67; O -1.54 -1.24 -0.65; C -0.62 -2.53 -2.44; H -0.86 -2.90 -3.44; C 0.66 -2.65 -1.96; C 1.81 -3.10 -2.80; H 2.57 -2.31 -2.79; H 2.27 -4.00 -2.36; H 1.51 -3.31 -3.84; O 0.90 -2.39 -0.70; Cl 2.98 -0.63 -0.45; H 1.86 -1.99 -0.56"}], "lowest_complexes_found": [{"what": "the products' complex", "enthalpy_over_the_free_reactants_at_298_K_kJ_mol": {"ωB97M-V": -32.2, "PW6B95-D3(BJ)": -30.7, "PBE0-D3(BJ)": -33.1, "r²SCAN-D4": -26.9, "range": "6.2 kJ/mol, 20% of their mean size", "signs": "agree"}, "entropy_at_298_K_J_mol_K": -126.1, "parting": ["Rh–O 2.06 Å, order 0.29", "H–Cl 4.17 Å, order 0.00"], "forming": ["Rh–Cl 2.31 Å, order 0.89", "H–O 0.99 Å, order 0.90"], "charge_on_the_first_reactants_atoms_e": 0.21}, {"what": "the reactants' complex", "enthalpy_over_the_free_reactants_at_298_K_kJ_mol": {"ωB97M-V": -34.6, "PW6B95-D3(BJ)": -32.8, "PBE0-D3(BJ)": -37.3, "r²SCAN-D4": -36.6, "range": "4.5 kJ/mol, 13% of their mean size", "signs": "agree"}, "entropy_at_298_K_J_mol_K": -121.5, "parting": ["Rh–O 2.00 Å, order 0.55; summed over that group's 2 donor atoms, 1.00", "H–Cl 1.31 Å, order 0.91"], "forming": ["Rh–Cl 4.41 Å, order 0.00", "H–O 1.77 Å, order 0.04"], "charge_on_the_first_reactants_atoms_e": 0.08}]}], "rates": {"°C": [100, 200, 300, 400], "log10_rate_constant_cm3_per_molecule_and_s": {"ωB97M-V": [-26.6, -23.7, -21.8, -20.4], "PW6B95-D3(BJ)": [-26.4, -23.6, -21.7, -20.4], "PBE0-D3(BJ)": [-26.4, -23.6, -21.7, -20.4], "r²SCAN-D4": [-25.8, -23.1, -21.3, -20.1], "range": [0.8, 0.6, 0.5, 0.3]}, "ωB97M-V_log10_chance_per_collision": [-17.1, -14.3, -12.5, -11.2], "ωB97M-V_limited_at_300_°C_by": "a saddle", "ωB97M-V_tunnelling_factor_at_the_highest_saddle": [1.0, 1.0, 1.0, 1.0]}, "run_times": ["search over shapes, conformers and spins, with the learned potential OrbMol-v2, 2 runs (30 to 43 atoms): 106 to 277 s each on 16 vCPUs (AMD EPYC, Intel Xeon).", "ωB97X-D3(BJ) relaxations and vibrations, and single points in four functionals, in PySCF (43 atoms): 12,859 s on 32 vCPUs (AMD EPYC).", "search over shapes, conformers and spins, with the learned potential OrbMol-v2, 2 runs (2 to 15 atoms): 10 to 67 s each on 4 vCPUs (AMD EPYC).", "ωB97X-D3(BJ) relaxations and vibrations, and single points in four functionals, in PySCF (2 atoms): 8 s on 4 vCPUs (AMD EPYC).", "ωB97X-D3(BJ) relaxations and vibrations, and single points in four functionals, in PySCF (30 atoms): 8,817 s on 16 vCPUs (AMD EPYC).", "ωB97X-D3(BJ) relaxations and vibrations, and single points in four functionals, in PySCF (15 atoms): 399 s on 8 vCPUs (AMD EPYC).", "search for a reaction's path, with the learned potential OrbMol-v2 (45 atoms): 2,557 s on 16 vCPUs (AMD EPYC).", "ωB97X-D3(BJ) saddle search and vibrations, and single points in four functionals, in PySCF (45 atoms): 14,606 s on 32 vCPUs (AMD EPYC).", "ωB97X-D3(BJ) relaxation of a complex, its vibrations, and single points in four functionals, in PySCF, 2 runs (45 atoms): 16,907 to 17,637 s each on 32 vCPUs (AMD EPYC).", "search for a reaction's path, with the learned potential OrbMol-v2 (45 atoms): 1,003 s on 32 vCPUs (Intel Xeon)."]}